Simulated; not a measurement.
{"property": "ideal shear strength", "host": "Cu6Sn5", "host_structure": "η′-phase", "load": "shear on (1 1 0) along [-1 1 0]", "series": ["Ideal strengths of η′-phase Cu6Sn5", "The ideal strength of η′-phase crystals in shear on (1 1 0) along [-1 1 0]"], "definition": "The crystal's (1 1 0) planes, whose normal is z, are sheared evenly towards [-1 1 0], which is x, with its atoms and the other five stresses relaxed. The ideal strength is the first peak of the true stress against the engineering strain, along a path that keeps the cell's periodicity and the symmetry that the load leaves. It is an upper bound for a crystal with no defects, and real ones usually fail far below it.", "method": "r²SCAN, PBEsol and RPBE each relaxed the crystal and followed its own path, in VASP 6.6.1 (a patched build), in a cell of 22 atoms with 240 k-points and Methfessel–Paxton smearing of 0.2 eV. All values are from plane waves to 600 eV and the PAW datasets Cu_GW and Sn_d_GW. Stresses were corrected for the basis's Pulay stress. An optimiser of ours relaxed whatever the load's symmetry leaves free, until what was left should change the stress by about 1% or 0.02 GPa, though a point, even the peak, can be some 6% high where the crystal is about to give way. The highest point was then nudged, within that symmetry, and relaxed again more tightly. A fall of under 2% or 0.12 GPa isn't counted as a peak. The peak is the highest calculated point, so its strain can be off by half a step, and its stress can be about 2% low. The runs had no spin. There is no spin–orbit coupling, zero-point motion or temperature.", "known_errors": "On the cases calculated so far, the main method missed its check against published measurements, most of them taken from abstracts or at second hand: a crystal's lowest limit in shear differed from the stress at an indenter's first pop-in by 38% (1.9 GPa) at the median of 22 crystals, and was the higher in 12, and the order was right in 83% of the pairs whose measurements differ by over 30%. In a sample of cases, a finer k-mesh with less smearing moved most peaks by under 1%, but several metals' by up to 7%. Where a curve pauses, the mesh can also decide whether that pause counts as the first peak, and so change the value severalfold. Single points in a second code, our DFT code, on the same structures gave most peak stresses within 2%, and all over 1 GPa within 6%. A metal's first slope is less certain than its peak. ", "doubts": ["Some of these results are doubtful; see the notes after them."], "peak_stress_GPa": {"r2SCAN": 6.27, "PBEsol": 6.21, "RPBE": 4.57}, "agreement": "The methods span 1.7 GPa, or 30% of their mean size.", "strain_at_the_peak_percent": {"r2SCAN": 19.2, "PBEsol": 19.2, "RPBE": 19.2}, "how_the_path_ends": {"r2SCAN, PBEsol and RPBE": "The stress passes through a smooth peak."}, "earlier_instability": "Whether a distortion that the path forbids sets in earlier wasn't tested.", "unstrained_crystal": {"space_group": "C2/c (15)", "conventional_cell_to_which_the_indices_refer": {"r2SCAN": {"a_ang": 11.0, "b_ang": 7.286, "c_ang": 9.801, "beta": 98.49}, "PBEsol": {"a_ang": 10.933, "b_ang": 7.248, "c_ang": 9.746, "beta": 98.52}, "RPBE": {"a_ang": 11.268, "b_ang": 7.47, "c_ang": 10.05, "beta": 98.56}}, "structure_r2SCAN": {"cell_ang": [[-6.597, 0.0, 0.0], [-2.574, -0.499, 6.054], [1.206, 9.727, 0.0]], "atoms_ang": ["Cu -5.369 1.689 3.487", "Cu -3.401 2.701 2.263", "Cu -2.596 7.539 2.567", "Cu -4.563 6.527 3.791", "Cu -6.643 5.518 4.908", "Cu -0.683 8.569 1.198", "Cu -1.321 3.710 1.145", "Cu -7.282 0.659 4.855", "Cu 0.000 0.000 0.000", "Cu 0.603 4.863 0.000", "Cu -5.645 2.351 0.978", "Cu -2.319 6.877 5.076", "Sn -2.294 4.873 3.357", "Sn -3.755 9.055 4.672", "Sn -5.670 4.355 2.697", "Sn -4.210 0.173 1.382", "Sn -6.150 3.003 5.706", "Sn -1.159 1.205 2.241", "Sn -1.814 6.224 0.348", "Sn -6.805 8.023 3.813", "Sn -3.072 2.032 4.850", "Sn -4.892 7.196 1.204"]}}, "path_r2SCAN": {"columns": ["strain_percent", "stress_GPa", "energy_meV_per_atom", "volume_change_percent", "strain_along_z_percent", "the_Cu–Sn_bond_that_stretches_most_ang"], "rows": ["0.0 | 0.0 | 0.0 | 0.0 | 0.0 | 2.692", "1.4 | 0.62 | 0.5 | 0.0 | 0.0 | 2.71", "3.5 | 1.46 | 2.9 | 0.1 | 0.0 | 2.738", "7.0 | 2.81 | 11.1 | 0.3 | 0.1 | 2.792", "10.5 | 4.21 | 24.5 | 0.5 | 0.6 | 2.854", "14.0 | 5.33 | 42.9 | 1.0 | 1.2 | 2.929", "17.5 | 6.08 | 64.8 | 1.6 | 1.8 | 3.039", "19.2 | 6.27 | 76.7 | 1.9 | 2.2 | 3.154", "21.0 | 6.2 | 88.9 | 2.3 | 2.8 | 3.305", "24.5 | 3.33 | 106.8 | 4.2 | 5.4 | 3.829"]}, "path_PBEsol_strain_percent_and_stress_GPa": "0.0 0.0; 1.4 0.59; 3.5 1.42; 7.0 2.77; 10.5 4.14; 14.0 5.23; 17.5 6.0; 19.2 6.21; 21.0 6.16; 24.5 3.95", "path_RPBE_strain_percent_and_stress_GPa": "0.0 0.0; 1.4 0.44; 3.5 1.08; 7.0 2.14; 10.5 3.13; 14.0 3.92; 17.5 4.46; 19.2 4.57; 20.1 4.49; 21.0 4.12", "at_the_highest_stress_r2SCAN": {"space_group": "P-1 (2)", "stresses_xx_yy_zz_yz_xz_xy_GPa_tension_positive": [-0.01, -0.01, -0.01, 0.0, 6.27, 0.0], "bonds_in_the_cell_with_their_lengths_unstrained_and_here_ang": ["2 Cu–Sn: 2.69 to 3.15", "2 Cu–Sn: 2.81 to 3.14", "2 Cu–Sn: 2.69 to 2.94", "2 Cu–Cu: 2.61 to 2.85", "2 Cu–Sn: 2.63 to 2.83", "4 Cu–Sn: 2.67 to 2.84", "2 Cu–Sn: 2.71 to 2.86", "32 more sets", "2 Cu–Cu: 2.57 to 2.43", "2 Cu–Sn: 2.84 to 2.68", "2 Cu–Cu: 2.57 to 2.41"], "new_neighbours_ang": ["2 Sn–Sn: 3.04"], "structure": {"cell_ang": [[-6.65, 0.0, 0.0], [-1.445, -0.575, 6.187], [1.535, 9.619, 0.0]], "atoms_ang": ["Cu -4.825 1.625 3.403", "Cu -2.979 2.649 2.254", "Cu -1.735 7.419 2.784", "Cu -3.582 6.395 3.934", "Cu -5.490 5.394 5.065", "Cu -0.203 8.482 1.254", "Cu -1.070 3.650 1.123", "Cu -6.357 0.562 4.934", "Cu 0.000 0.000 0.000", "Cu 0.768 4.810 0.000", "Cu -5.491 2.349 0.944", "Cu -1.069 6.695 5.243", "Sn -1.479 4.719 3.502", "Sn -2.447 8.959 4.862", "Sn -5.082 4.325 2.685", "Sn -4.113 0.085 1.326", "Sn -4.937 2.865 5.800", "Sn -0.735 1.152 2.347", "Sn -1.624 6.179 0.387", "Sn -5.825 7.892 3.840", "Sn -2.095 1.917 4.955", "Sn -4.465 7.127 1.232"]}}, "notes_on_the_results": {"doubts": ["r²SCAN gave no phonons or elastic constants with no load. Its run crashed, or ran out of time or memory."]}, "run_times": ["r²SCAN relaxation of the crystal, in VASP (22 atoms): 7,616 s on 32 vCPUs (AMD EPYC).", "r²SCAN relaxations along the path, in VASP, 10 runs (22 atoms): 2,595 to 14,626 s each on 32 vCPUs (AMD EPYC, Intel Xeon).", "phonons and stiffness of the unstrained crystal, in VASP, with no result as it passed its time limit: 36,004 s on 32 vCPUs (AMD EPYC).", "PBEsol relaxation of the crystal, in VASP (22 atoms): 2,023 s on 32 vCPUs (AMD EPYC).", "PBEsol relaxations along the path, in VASP, 10 runs (22 atoms): 2,536 to 7,075 s each on 32 vCPUs (AMD EPYC, Intel Xeon).", "RPBE relaxation of the crystal, in VASP (22 atoms): 2,300 s on 32 vCPUs (Intel Xeon).", "RPBE relaxations along the path, in VASP, 10 runs (22 atoms): 1,786 to 5,732 s each on 32 vCPUs (AMD EPYC)."]}